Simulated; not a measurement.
{"formula": "CoPd2Te6", "space_group": "P-31m", "property": "plasma frequency and Fermi velocity", "method": {"name": "r²SCAN+rVV10", "program": "The DFT code and BoltzTraP2 26.3.1", "known_error": "In our tests on 28 metals, its plasma frequencies missed the measured ones by 13% in the median and were mostly too high, most of all in the magnets Fe and FeSn, at 1.7 and 2.6 times the measured."}, "notes": ["BoltzTraP2 interpolated the bands from 880 irreducible k-points. The sums over the Fermi surface are at 300 K, without spin–orbit coupling. The plasma frequency is Drude's, unscreened. All electrons are taken to have one mean free path λ, which isn't calculated. Correlations that make electrons heavier are left out."], "values": {"plasma_frequency_eV": 4.31, "rms_fermi_velocity_1e5_m_per_s": 7.17, "resistivity_times_mean_free_path_1e-16_ohm_m2": 20.6, "lowest_plasma_frequency_eV": 3.8, "highest_plasma_frequency_eV": 4.55, "resistivity_times_mean_free_path_along_best_axis_1e-16_ohm_m2": 18.9, "resistivity_times_mean_free_path_along_worst_axis_1e-16_ohm_m2": 25.4}, "structure": {"cell": {"a": 6.883, "c": 5.224}, "sites": [["Co", "1a", 0, 0, 0], ["Pd", "2c", "1/3", "2/3", 0], ["Te", "6k", 0.3166, 0, 0.2549]], "relaxed_in": "r²SCAN+rVV10", "starting_structure": "a guess, made by putting other elements into another crystal's structure, and relaxing or resizing it with learned potentials"}, "ground_state": {"method": "r²SCAN+rVV10", "program": "dft", "energy_above_hull_meV_per_atom": 0, "magnetic_order": "none"}, "notes_on_the_results": {"notes": ["The plasma frequency is 4.55 eV in the ab plane and 3.80 along c, with a root mean square of 4.31. On their own k-mesh, these sums have 0.33 states per eV and atom at the Fermi level.", "The resistivity times λ is 18.9 × 10⁻¹⁶ Ω m² in the ab plane and 25.4 along c, with a harmonic mean of 20.6."]}, "run_times": {"this_property": ["r²SCAN+rVV10 single point with band energies, 7 runs (9 atoms, 288 k-points): from 11 s (bands at 56 k-points) to 26 s (bands at 880 k-points) on 16 vCPUs (AMD EPYC), summing to 2.0 min.", "BoltzTraP2, band interpolation and Boltzmann transport, 4 runs (9 atoms, 6 bands): from 5 s (56 irreducible k-points) to 9 s (880 irreducible k-points) on 4 vCPUs (AMD EPYC), summing to 26 s.", "Together these used 34 vCPU-minutes."]}}